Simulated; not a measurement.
{"formula": "YMg4Pt15", "space_group": "P4/mmm", "property": "plasma frequency and Fermi velocity", "method": {"name": "r²SCAN", "program": "The DFT code and BoltzTraP2 26.3.1", "known_error": "In our tests on 28 metals, its plasma frequencies missed the measured ones by 13% in the median and were mostly too high, most of all in the magnets Fe and FeSn, at 1.7 and 2.6 times the measured."}, "notes": ["BoltzTraP2 interpolated the bands from 8330 irreducible k-points. The sums over the Fermi surface are at 300 K, without spin–orbit coupling. The plasma frequency is Drude's, unscreened. All electrons are taken to have one mean free path λ, which isn't calculated. Correlations that make electrons heavier are left out."], "structure": {"cell": {"a": 3.97, "c": 19.763}, "sites": [["Y", "1a", 0, 0, 0], ["Mg", "2g", 0, 0, 0.2061], ["Mg", "2g", 0, 0, 0.4016], ["Pt", "1c", 0.5, 0.5, 0], ["Pt", "2e", 0, 0.5, 0.5], ["Pt", "2h", 0.5, 0.5, 0.2054], ["Pt", "2h", 0.5, 0.5, 0.4018], ["Pt", "4i", 0, 0.5, 0.1078], ["Pt", "4i", 0, 0.5, 0.3035]], "relaxed_in": "r²SCAN", "starting_structure": "a guess, made by putting other elements into another crystal's structure, and relaxing or resizing it with learned potentials"}, "values": {"plasma_frequency_eV": 4.8, "rms_fermi_velocity_1e5_m_per_s": 3.84, "resistivity_times_mean_free_path_1e-16_ohm_m2": 9.42, "lowest_plasma_frequency_eV": 3.89, "highest_plasma_frequency_eV": 5.2, "resistivity_times_mean_free_path_along_best_axis_1e-16_ohm_m2": 7.99, "resistivity_times_mean_free_path_along_worst_axis_1e-16_ohm_m2": 14.7}, "ground_state": {"method": "r²SCAN", "program": "dft", "energy_above_hull_meV_per_atom": 9, "magnetic_order": "none"}, "notes_on_the_results": {"notes": ["The plasma frequency is 5.20 eV in the ab plane and 3.89 along c, with a root mean square of 4.80. On their own k-mesh, these sums have 0.93 states per eV and atom at the Fermi level.", "The resistivity times λ is 7.99 × 10⁻¹⁶ Ω m² in the ab plane and 14.7 along c, with a harmonic mean of 9.42."]}, "run_times": {"this_property": ["r²SCAN single point with band energies, 34 runs (20 atoms, 144 k-points): from 20 s (bands at 84 k-points) to 2.5 min (bands at 556 k-points) on 16 vCPUs, summing to 38 min.", "BoltzTraP2, band interpolation and Boltzmann transport, 6 runs (20 atoms): from 4 s (14 bands, 44 irreducible k-points) to 80 s (15 bands, 3,125 irreducible k-points) on 4 vCPUs (AMD EPYC), summing to 1.9 min.", "BoltzTraP2, band interpolation and Boltzmann transport (20 atoms, 15 bands, 8,330 irreducible k-points): 6.0 min on 32 vCPUs (Intel Xeon).", "Together these used 13 vCPU-hours."]}}